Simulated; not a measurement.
{"formula": "Mg(AsF6)2", "space_group": "P-1", "property": "infrared spectrum", "method": {"name": "r²SCAN+rVV10, from the harmonic vibrations at Γ and the Born charges, with the response to a field in r²SCAN", "program": "dft", "known_error": "In our tests of r²SCAN on 200 measured infrared and Raman lines of 41 crystals, half of the frequencies were within 1.6% and nine in ten within 7%, soft ones worst, but no intensity was compared with a measurement."}, "notes": ["By symmetry, the optical modes are 21Ag, seen in Raman spectra alone; and 21Au, seen in infrared spectra alone.", "Only a few kinds of bond are examined in naming a mode's motion, so it may also stretch others.", "The lines are at their harmonic, transverse frequencies. Stability away from Γ wasn't calculated. Intensities are areas, averaged over directions and for a mole of the formula as it's written. A relative one has the largest as 100, and is null where symmetry forbids the line. Only the main shares of the kinetic energy are given.", "The remaining notes are on the crystal's structure and ground state.", "The gap of a halide in r²SCAN+rVV10 is typically 25 to 35% too narrow, by our tests."], "structure": {"cell": {"a": 4.818, "b": 5.165, "c": 8.346, "alpha": 74.37, "beta": 89.49, "gamma": 62.41}, "sites": [["Mg", "1a", 0, 0, 0], ["As", "2i", 0.2638, 0.5054, 0.7395], ["F", "2i", 0.0197, 0.2743, 0.427], ["F", "2i", 0.0168, 0.7229, 0.8689], ["F", "2i", 0.0825, 0.2668, 0.8056], ["F", "2i", 0.4407, 0.7292, 0.7091], ["F", "2i", 0.4651, 0.7361, 0.0679], ["F", "2i", 0.4865, 0.7393, 0.3595]], "relaxed_in": "r²SCAN+rVV10", "starting_structure": "a guess, made by putting other elements into another crystal's structure, and relaxing or resizing it with learned potentials"}, "values": {"infrared_active_lines": 21, "strongest_line_cm-1": 621, "its_intensity_km_per_mol": 485, "total_intensity_km_per_mol": 3418, "highest_polar_longitudinal_frequency_cm-1": 794, "lines": [{"frequency_cm-1": 85, "symmetry": "Ag", "relative_intensity": null, "raman_active": true, "kinetic_energy": "F 66%, As 34%", "motion": "shifts AsF₆ groups"}, {"frequency_cm-1": 96, "symmetry": "Ag", "relative_intensity": null, "raman_active": true, "kinetic_energy": "F 69%, As 31%", "motion": "shifts AsF₆ groups"}, {"frequency_cm-1": 98, "symmetry": "Au", "relative_intensity": 0, "raman_active": false, "kinetic_energy": "F 93%", "motion": "turns AsF₆ groups"}, {"frequency_cm-1": 105, "symmetry": "Ag", "relative_intensity": null, "raman_active": true, "kinetic_energy": "F 67%, As 33%", "motion": "shifts AsF₆ groups"}, {"frequency_cm-1": 108, "symmetry": "Au", "relative_intensity": 0, "raman_active": false, "kinetic_energy": "F 98%", "motion": "turns AsF₆ groups"}, {"frequency_cm-1": 117, "symmetry": "Au", "relative_intensity": 0, "raman_active": false, "kinetic_energy": "F 97%", "motion": "turns AsF₆ groups"}, {"frequency_cm-1": 131, "symmetry": "Ag", "relative_intensity": null, "raman_active": true, "kinetic_energy": "F 92%", "motion": "turns AsF₆ groups"}, {"frequency_cm-1": 140, "symmetry": "Ag", "relative_intensity": null, "raman_active": true, "kinetic_energy": "F 94%", "motion": "turns AsF₆ groups"}, {"frequency_cm-1": 172, "symmetry": "Ag", "relative_intensity": null, "raman_active": true, "kinetic_energy": "F 87%", "motion": "turns AsF₆ groups"}, {"frequency_cm-1": 233, "symmetry": "Au", "relative_intensity": 4, "raman_active": false, "kinetic_energy": "F 94%", "motion": "bends AsF₆ groups"}, {"frequency_cm-1": 236, "symmetry": "Au", "relative_intensity": 5, "raman_active": false, "kinetic_energy": "F 93%", "motion": "bends AsF₆ groups"}, {"frequency_cm-1": 245, "symmetry": "Au", "relative_intensity": 17, "raman_active": false, "kinetic_energy": "F 80%, Mg 20%", "motion": "bends AsF₆ groups"}, {"frequency_cm-1": 245, "symmetry": "Ag", "relative_intensity": null, "raman_active": true, "kinetic_energy": "F 100%", "motion": "bends AsF₆ groups"}, {"frequency_cm-1": 260, "symmetry": "Ag", "relative_intensity": null, "raman_active": true, "kinetic_energy": "F 99%", "motion": "bends AsF₆ groups"}, {"frequency_cm-1": 265, "symmetry": "Ag", "relative_intensity": null, "raman_active": true, "kinetic_energy": "F 100%", "motion": "bends AsF₆ groups"}, {"frequency_cm-1": 290, "symmetry": "Au", "relative_intensity": 44, "raman_active": false, "kinetic_energy": "Mg 52%, F 42%"}, {"frequency_cm-1": 301, "symmetry": "Au", "relative_intensity": 50, "raman_active": false, "kinetic_energy": "F 49%, Mg 42%"}, {"frequency_cm-1": 320, "symmetry": "Au", "relative_intensity": 59, "raman_active": false, "kinetic_energy": "F 59%, Mg 31%", "motion": "bends AsF₆ groups"}, {"frequency_cm-1": 351, "symmetry": "Au", "relative_intensity": 36, "raman_active": false, "kinetic_energy": "F 75%, As 22%", "motion": "bends AsF₆ groups"}, {"frequency_cm-1": 355, "symmetry": "Au", "relative_intensity": 15, "raman_active": false, "kinetic_energy": "F 91%", "motion": "bends AsF₆ groups"}, {"frequency_cm-1": 357, "symmetry": "Ag", "relative_intensity": null, "raman_active": true, "kinetic_energy": "F 67%, As 33%", "motion": "bends AsF₆ groups"}, {"frequency_cm-1": 365, "symmetry": "Ag", "relative_intensity": null, "raman_active": true, "kinetic_energy": "F 79%, As 21%", "motion": "bends AsF₆ groups"}, {"frequency_cm-1": 367, "symmetry": "Au", "relative_intensity": 16, "raman_active": false, "kinetic_energy": "F 78%, As 17%", "motion": "bends AsF₆ groups"}, {"frequency_cm-1": 371, "symmetry": "Ag", "relative_intensity": null, "raman_active": true, "kinetic_energy": "F 92%", "motion": "bends AsF₆ groups"}, {"frequency_cm-1": 376, "symmetry": "Ag", "relative_intensity": null, "raman_active": true, "kinetic_energy": "F 97%", "motion": "bends AsF₆ groups"}, {"frequency_cm-1": 387, "symmetry": "Ag", "relative_intensity": null, "raman_active": true, "kinetic_energy": "F 89%", "motion": "bends AsF₆ groups"}, {"frequency_cm-1": 401, "symmetry": "Au", "relative_intensity": 8, "raman_active": false, "kinetic_energy": "F 42%, Mg 38%, As 20%", "motion": "stretches Mg–F"}, {"frequency_cm-1": 407, "symmetry": "Au", "relative_intensity": 43, "raman_active": false, "kinetic_energy": "F 54%, Mg 27%, As 18%", "motion": "bends AsF₆ groups"}, {"frequency_cm-1": 415, "symmetry": "Ag", "relative_intensity": null, "raman_active": true, "kinetic_energy": "F 80%, As 20%", "motion": "bends AsF₆ groups"}, {"frequency_cm-1": 418, "symmetry": "Au", "relative_intensity": 27, "raman_active": false, "kinetic_energy": "F 60%, Mg 30%", "motion": "bends AsF₆ groups"}, {"frequency_cm-1": 499, "symmetry": "Ag", "relative_intensity": null, "raman_active": true, "kinetic_energy": "F 99%", "motion": "stretches As–F antisymmetrically"}, {"frequency_cm-1": 510, "symmetry": "Ag", "relative_intensity": null, "raman_active": true, "kinetic_energy": "F 99%", "motion": "stretches As–F antisymmetrically"}, {"frequency_cm-1": 523, "symmetry": "Au", "relative_intensity": 39, "raman_active": false, "kinetic_energy": "F 97%", "motion": "stretches As–F antisymmetrically"}, {"frequency_cm-1": 535, "symmetry": "Au", "relative_intensity": 36, "raman_active": false, "kinetic_energy": "F 98%", "motion": "stretches As–F antisymmetrically"}, {"frequency_cm-1": 621, "symmetry": "Au", "relative_intensity": 100, "raman_active": false, "kinetic_energy": "F 88%", "motion": "stretches As–F"}, {"frequency_cm-1": 657, "symmetry": "Ag", "relative_intensity": null, "raman_active": true, "kinetic_energy": "F 92%", "motion": "stretches As–F"}, {"frequency_cm-1": 729, "symmetry": "Ag", "relative_intensity": null, "raman_active": true, "kinetic_energy": "F 79%, As 21%", "motion": "stretches As–F antisymmetrically"}, {"frequency_cm-1": 732, "symmetry": "Au", "relative_intensity": 77, "raman_active": false, "kinetic_energy": "F 80%, As 20%", "motion": "stretches As–F antisymmetrically"}, {"frequency_cm-1": 738, "symmetry": "Au", "relative_intensity": 68, "raman_active": false, "kinetic_energy": "F 81%, As 19%", "motion": "stretches As–F antisymmetrically"}, {"frequency_cm-1": 741, "symmetry": "Ag", "relative_intensity": null, "raman_active": true, "kinetic_energy": "F 78%, As 22%", "motion": "stretches As–F antisymmetrically"}, {"frequency_cm-1": 753, "symmetry": "Au", "relative_intensity": 58, "raman_active": false, "kinetic_energy": "F 81%, As 18%", "motion": "stretches As–F antisymmetrically"}, {"frequency_cm-1": 775, "symmetry": "Ag", "relative_intensity": null, "raman_active": true, "kinetic_energy": "F 76%, As 24%", "motion": "stretches As–F antisymmetrically"}]}, "ground_state": {"method": "r²SCAN+rVV10", "program": "dft", "energy_above_hull_meV_per_atom": 0, "magnetic_order": "none"}, "notes_on_the_results": {"notes": ["The Born charges, as means over directions and each element's atoms, are 2.24 for Mg, 3.97 for As and −0.85 for F. A line's dipole needn't follow from the mean Born charges, since their principal values run from −1.64 to −0.55 for F."]}, "run_times": {"this_property": ["r²SCAN+rVV10 finite-difference Γ-point phonons with their ground state (15 atoms, 60 k-points): 83 s on 16 vCPUs (AMD EPYC).", "r²SCAN DFPT permittivity and Born charges with their ground state (15 atoms, 60 k-points, further k-points of its own for the field's response): 15 s on 16 vCPUs (AMD EPYC).", "Together these used 26 vCPU-minutes."]}}